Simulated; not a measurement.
{"formula": "FrBrF4", "space_group": "Immm", "property": "effective masses", "method": {"name": "r²SCAN without spin–orbit coupling or phonons, as the bare bands' conductivity masses, averaged over each edge's carriers at 300 K", "program": "The DFT code and BoltzTraP2 26.3.1"}, "notes": ["A carrier's mass is the harmonic mean over directions.", "The distance to the next band is the least at one k-point, among the states within 0.1 eV of the edge.", "A density-of-states mass gives the effective density of states at 300 K, and can lie under the conductivity mass where a band isn't parabolic.", "Spin–orbit coupling on its heavy atoms can change the masses markedly.", "Values are capped at 50 mₑ. A heavier mass is only rough, and the interpolation's noise can make it far too light.", "Coordinates of k are in the reciprocal axes of the conventional cell.", "The remaining notes are on the crystal's structure and ground state.", "Nearly all the compounds of Fr from which the hull is built are copies of like elements' compounds, so a missing competing phase is likelier than usual.", "The gap of a halide in r²SCAN is typically 25 to 35% too narrow, by our tests."], "caution": "Some of these results are doubtful; see the notes after them.", "values": {"electron_mass_mₑ": 4.3, "electron_masses_by_direction_mₑ": {"along a": 3.5, "along c": 3.8, "along b": 6.5}, "electron_density_of_states_mass_mₑ": 3.8, "effective_density_of_conduction_states_at_300_K_per_cm3": 1.9e+20, "conduction_bottom_at": "zone-boundary point k = (0, 0, 1)", "distance_to_the_next_conduction_band_eV": 0.02, "hole_mass_mₑ": 4.7, "hole_masses_by_direction_mₑ": {"along b": 2.9, "along a": 3.5, "along c": "over 50"}, "hole_density_of_states_mass_mₑ": 5.7, "effective_density_of_valence_states_at_300_K_per_cm3": 3.4e+20, "valence_top_at": "zone-boundary point k = (0, 0, 1)", "distance_to_the_next_valence_band_eV": 0.28}, "structure": {"cell": {"a": 5.644, "b": 7.032, "c": 12.489}, "sites": [["Fr", "4i", 0, 0, 0.2171], ["Br", "2b", 0, 0.5, 0.5], ["Br", "2d", 0.5, 0, 0.5], ["F", "4g", 0, 0.2288, 0], ["F", "4j", 0.5, 0, 0.3459], ["F", "8l", 0, 0.3108, 0.3898]], "relaxed_in": "r²SCAN", "starting_structure": "a guess, made by putting other elements into another crystal's structure, with its cell estimated from like compounds, by learned potentials and a fit to DFT's volumes"}, "ground_state": {"method": "r²SCAN", "program": "dft", "energy_above_hull_meV_per_atom": 0, "magnetic_order": "none"}, "notes_on_the_results": {"notes": ["Holes, whose edge lies at the zone-boundary point k = (0, 0, 1): 2.92 mₑ along b, 3.54 along a and 88 along c, with a harmonic mean of 4.71. Their density-of-states mass, with all bands and valleys, is 5.73 mₑ. At the edge's own wavevector, the next band lies 0.47 eV lower. Among the states within 0.1 eV of the edge, that vertical distance falls to about 0.28 eV."], "on_the_method": {"known_error": "We have no test on bands as narrow as its electrons' and holes', whose masses depend strongly on the functional, and whose real carriers often hop as small polarons."}}, "run_times": {"this_property": ["r²SCAN single point with band energies, 2 runs (12 atoms, 48 k-points): 24 s (bands at 19 k-points) and 37 s (bands at 48 k-points) on 4 vCPUs (Intel Xeon).", "r²SCAN single point with band energies, 3 runs (12 atoms, 48 k-points): from 24 s to 31 s (both of those: bands at 320 k-points) on 16 vCPUs (Intel Xeon), summing to 81 s.", "BoltzTraP2, band interpolation and Boltzmann transport (12 atoms, 6 bands, 281 irreducible k-points): 5 s on 4 vCPUs (AMD EPYC).", "Together these used 26 vCPU-minutes."]}}